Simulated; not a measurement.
{"formula": "HfVAt6", "space_group": "P-31m", "property": "band gap", "method": {"name": "HSE06, without phonons or spin–orbit coupling, but for the values that name the coupling", "program": "dft", "known_error": "In our tests on 44 magnetic insulators of 3d metals, HSE06 missed the measured gap, mostly an edge of absorption, by 0.7 eV on average, and was usually too wide."}, "notes": ["Whether the gap is direct is judged in the zone of the magnetic cell, which is twice as large as the crystal's primitive cell and folds its bands.", "HSE06 can hold up moments and open a false gap in a compound that is really a metal, as many with one d electron or a mixed valence are.", "That is with the moments along c, and is only an estimate, since a magnet's band edges may be other states in the two methods.", "The remaining notes are on the crystal's structure and ground state.", "Nearly all the compounds of At from which the hull is built are copies of like elements' compounds, so a missing competing phase is likelier than usual.", "Spin–orbit coupling, left out unless a result names it, is strong in At. In our r²SCAN tests it raised four astatides' formation energies by 0.2 eV per At atom, lowered KAtF₄'s by as much, and narrowed the astatides' gaps by up to 0.9 eV.", "r²SCAN+rVV10 can choose the wrong magnetic order, or give one to a crystal that really has none."], "caution": "The crystal's structure or ground state is in some doubt; see the notes after the results.", "values": {"band_gap_eV": 2.24, "gap_type": "indirect", "least_direct_gap_eV": 2.33, "band_gap_with_spin_orbit_eV": 1.71}, "structure": {"cell": {"a": 7.357, "c": 6.821}, "sites": [["Hf", "1a", 0, 0, 0], ["V", "1b", 0, 0, 0.5], ["At", "6k", 0.3238, 0, 0.2523]], "relaxed_in": "r²SCAN+rVV10", "starting_structure": "a guess, made by putting other elements into another crystal's structure, with its cell estimated from like compounds, by learned potentials and a fit to DFT's volumes"}, "ground_state": {"method": "r²SCAN+rVV10", "program": "dft", "energy_above_hull_meV_per_atom": 0, "band_gap_eV": 1.38, "band_gap_with_spin_orbit_eV": 0.85, "magnetic_order": "antiferromagnetic"}, "notes_on_the_results": {"notes": ["The gap with spin–orbit coupling is HSE06's, less the 0.53 eV that the coupling takes from the gap in r²SCAN+rVV10 on this structure.", "The remaining notes are on the crystal's structure and ground state.", "The ground state's band edges weren't searched for again with spin–orbit coupling, so its gap with that may be too wide."]}, "run_times": {"this_property": ["HSE06 single point with band energies (16 atoms, 12 k-points, bands at 3 k-points, spin-polarised): 2.6 min on 32 vCPUs (Intel Xeon)."]}}